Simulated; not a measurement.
{"formula": "BaGeOF4", "space_group": "Pbcm", "property": "effective masses", "method": {"name": "r²SCAN without spin–orbit coupling or phonons, as the bare bands' conductivity masses, averaged over each edge's carriers at 300 K", "program": "The DFT code and BoltzTraP2 26.3.1", "known_error": "In our tests against HSE06 with spin–orbit coupling, r²SCAN's mean masses were 8% off for the electrons of 12 semiconductors and 13% off for the holes of nine, which were mostly too light."}, "notes": ["A carrier's mass is the harmonic mean over directions.", "The distance to the next band is the least at one k-point, among the states within 0.1 eV of the edge.", "Values are capped at 50 mₑ. A heavier mass is only rough, and the interpolation's noise can make it far too light.", "The remaining notes are on the crystal's structure and ground state.", "The gap of a halide in r²SCAN is typically 25 to 35% too narrow, by our tests."], "structure": {"cell": {"a": 5.304, "b": 13.34, "c": 5.34}, "sites": [["Ba", "4d", 0.2362, 0.1008, 0.25], ["Ge", "4d", 0.1994, 0.8234, 0.25], ["O", "4c", 0.941, 0.25, 0], ["F", "4d", 0.0809, 0.4093, 0.25], ["F", "4d", 0.4902, 0.2689, 0.25], ["F", "8e", 0.321, 0.5837, 0.517]], "relaxed_in": "r²SCAN", "starting_structure": "a guess, made by putting other elements into another crystal's structure, and relaxing or resizing it with learned potentials"}, "values": {"electron_mass_mₑ": 0.58, "electron_masses_by_direction_mₑ": {"along c": 0.44, "along b": 0.63, "along a": 0.75}, "electron_density_of_states_mass_mₑ": 0.58, "effective_density_of_conduction_states_at_300_K_per_cm3": 1.1e+19, "conduction_bottom_at": "Γ", "distance_to_the_next_conduction_band_eV": 0.47, "hole_mass_mₑ": 2.0, "hole_masses_by_direction_mₑ": {"along c": 0.68, "along b": 28, "along a": "over 50"}, "hole_density_of_states_mass_mₑ": 7.6, "effective_density_of_valence_states_at_300_K_per_cm3": 5.2e+20, "valence_top_at": "Γ", "distance_to_the_next_valence_band_eV": 0.0}, "ground_state": {"method": "r²SCAN", "program": "dft", "energy_above_hull_meV_per_atom": 0, "magnetic_order": "none"}, "notes_on_the_results": {"notes": ["Holes, whose edge lies at Γ: 0.68 mₑ along c, 28.2 along b and 120 along a, with a harmonic mean of 1.97. Their density-of-states mass, with all bands and valleys, is 7.57 mₑ. At the edge's own wavevector, the next band lies 0.02 eV lower. Among the states within 0.1 eV of the edge, that vertical distance falls to zero."]}, "run_times": {"this_property": ["r²SCAN single point with band energies, 6 runs (28 atoms, 36 k-points): from 13 s (bands at 38 k-points) to 46 s (bands at 320 k-points) on 16 vCPUs (AMD EPYC), summing to 2.6 min.", "BoltzTraP2, band interpolation and Boltzmann transport (28 atoms, 4 bands, 393 irreducible k-points): 8 s on 4 vCPUs (AMD EPYC).", "Together these used 43 vCPU-minutes."]}}